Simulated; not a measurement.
{"formula": "Li7PaO6", "space_group": "P1", "property": "Bader charges", "method": {"name": "r²SCAN, with Bader's analysis of the density", "program": "our DFT code", "known_error": "In our tests on over 100 crystals, our DFT code's and VASP's mean charges of an element differed by 0.01 e in the median, and by about 0.3 e at most, in perchlorates, where our DFT code's match a calculation with all the electrons."}, "notes": ["A Bader charge is not an oxidation state: in a salt it's usually smaller, and in an alloy it also counts how the atoms share the space.", "Our own script averages the atoms' charges, and gives any maximum of the density on a bond between two like atoms of a non-metal or metalloid to those atoms.", "The values leave out spin–orbit coupling.", "The remaining notes are on the crystal's structure and ground state.", "Few compounds of Pa have been made, so a missing competing phase is likelier than usual.", "Where empty 5f levels set the gap, that in r²SCAN can be far narrower than a hybrid functional's, and we haven't tested it against measurement.", "With spin–orbit coupling a gap in r²SCAN is usually too narrow, so it needn't be nearer the real one than the gap without."], "values": {"mean_charges_e": {"Li": 0.88, "Pa": 2.85, "O": -1.51}, "mean_basin_volumes_Å3": {"Li": 3.1, "Pa": 15.7, "O": 17.4}}, "structure": {"cell": {"a": 5.546, "b": 5.543, "c": 6.101, "alpha": 63.18, "beta": 64.95, "gamma": 61.46}, "sites": [["Li", "1a", 0, 0, 0], ["Li", "1a", 0.0185, 0.7404, 0.7814], ["Li", "1a", 0.1332, 0.467, 0.4865], ["Li", "1a", 0.3119, 0.3433, 0.0218], ["Li", "1a", 0.433, 0.0745, 0.7675], ["Li", "1a", 0.6393, 0.5787, 0.0085], ["Li", "1a", 0.8948, 0.1554, 0.3656], ["Pa", "1a", 0.5312, 0.8156, 0.4059], ["O", "1a", 0.1505, 0.0613, 0.6371], ["O", "1a", 0.2922, 0.9427, 0.1355], ["O", "1a", 0.3782, 0.4638, 0.6552], ["O", "1a", 0.6222, 0.2108, 0.1731], ["O", "1a", 0.761, 0.7716, 0.6452], ["O", "1a", 0.921, 0.5901, 0.1557]], "relaxed_in": "r²SCAN", "starting_structure": "a guess, made by putting other elements into another crystal's structure, and relaxing or resizing it with learned potentials"}, "ground_state": {"method": "r²SCAN", "program": "our DFT code", "energy_above_hull_meV_per_atom": 0, "magnetic_order": "none"}, "run_times": {"this_property": ["Our DFT code, r²SCAN single point with Bader charges (14 atoms, 294 k-points): 21 s on 16 vCPUs (Intel Xeon)."]}}